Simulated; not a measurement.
{"material": "P4/mmm NbIr(100) on P-3m1 Ho₂O₂Se(01-11)", "family": "metals on semiconductors and insulators", "design": {"substrate": "Ho2O2Se", "film": "NbIr", "fit": 1}, "method": "One abrupt interface between two stoichiometric slabs in vacuum, at 0 K, with the film strained to the substrate. Indices are on the axes of each space group's standard setting. Each crystal was relaxed beforehand in r²SCAN+rVV10 in VASP. The learned potential PET-MAD ranked its faces and endings, and with D3 chose the arrangement, and but for magnetic metals and some other magnets set the film's thinning and inner displacements and each slab's far face, which DFT holds as they are. r²SCAN+rVV10 in our DFT code (PAW, 480 eV, dipole correction) relaxed up to 6 Å on each side of the interface, and the same atoms of each slab alone, for up to three pairs of endings. The values are those of the pair with the highest work of separation less the cost of its two cuts, which is the potential's less what the bare slabs gain in DFT. Band edges are those of the unstrained bulk crystals in HSE06, plus any spin–orbit shift from r²SCAN in VASP, lined up by the atoms' potentials in each slab's middle, and followed to the interface along any field there.", "check_against_measurements": {"summary": "The barriers were compared with published measurements on 249 pairs, whatever face was measured and with a pair's two barriers related by its measured gap, and were 0.45 eV off for electrons and 0.53 for holes (root mean square), with the largest misses on wide gaps. Their differences between two substrates under one metal beat predicting none, though for electrons only narrowly without the gaps of over 5 eV, but those between two metals on one substrate didn't: they were 0.44 eV off against 0.38, though 70% of those measured at 0.2 eV or more had the right sign. The works were compared with those of 62 pairs, mostly from liquid drops on ceramics or glass and then raised by 28% (the median by which the solid metals' calculated surface energies exceed their liquids' measured surface tensions), and were 0.76 J/m² too high on average, most of all on nitrides, SiC and diamond, and their differences were worse than predicting none (1.04 against 0.54 J/m²). The dipole is unchecked. Where two metals' barriers were calculated to differ by 0.65 eV or more, the measured difference was typically a third of that, so a ranking of metals is the calculation's, and may not hold in real contacts. The 25 electron barriers that were calculated at 0.6 eV or less, with 1.5 eV or more for holes, were 0.5 eV too low on average. About a fifth of the library was added after this comparison: most of its magnets, ordered alloys and semimetals, every crystal of over 24 atoms, and those with Pr, Nd or a noble gas. Eleven electron barriers with those metals, seven of them Cr's, were then 0.77 eV off, or 0.43 without Cr on BN, which was 2.2 eV too low. Three more were stopped unfinished.", "properties": {"electron barrier": {"bar": "missed, with an error in a change of substrate of 0.63 eV, against a bar of 0.40 and 1.31 for predicting no change", "least_change_taken_as_resolved": "0.65 eV"}, "hole barrier": {"bar": "missed, with an error in a change of substrate of 0.80 eV, against a bar of 0.40 and 1.71 for predicting no change", "least_change_taken_as_resolved": "0.8 eV"}}, "failed": {"a barrier's change between two metals on one substrate": "an error of 0.44 eV, against a bar of 0.40 and 0.38 for predicting no change", "work of separation": "an error in a change of 1.04 J/m², against a bar of 0.45 and 0.54 for predicting no change"}}, "known_limit": "Against measurements of liquid metals on crystals with a gap, this method's works of separation did worse than predicting no change. They are those of ideal, clean faces, and can be many times the measured ones, above all on diamond, SiC and nitrides. Where our DFT code holds a lanthanide's 4f shell in the core, it uses pslibrary's PAW files with an added f projector. That projector was set by agreement with VASP, so a repeat in VASP isn't wholly independent.", "warnings": ["The 4f electrons of Ho are held in the core, as for a trivalent atom, by pslibrary's PAW files with an added f projector that was set by agreement with VASP.", "Nothing tests how far the two crystals would react in time, or whether this interface could be grown. Other faces, endings or oxygen contents can give very different values."], "substrate": {"formula": "Ho2O2Se", "space_group": "P-3m1", "lattice_lengths_A": [3.79, 3.79, 6.744], "face": "(01-11)", "cells_in_the_ending": 1, "outer_planes_before_relaxing": "O, Ho₂Se at 0.9 Å, O at 1.7 Å, O at 3.0 Å", "on_the_relaxed_bare_face": "each element's outermost atom lies at a depth of 0.0 Å for O, 0.4 Å for Se and 0.6 Å for Ho", "hse06_gap_eV": 2.96, "r2scan_rvv10_gap_without_spin_orbit_coupling_eV": 2.48, "spin_orbit_coupling_included": true, "bare_ionisation_energy_eV": 5.27, "bare_electron_affinity_eV": 2.31}, "film": {"formula": "NbIr", "space_group": "P4/mmm", "lattice_lengths_A": [2.853, 2.853, 3.857], "face": "(100)", "cells_in_the_ending": 1, "outer_planes_before_relaxing": "Ir, Nb at 1.4 Å, Ir at 2.9 Å", "on_the_relaxed_bare_face": "each element's outermost atom lies at a depth of 0.0 Å for Ir and 1.2 Å for Nb", "note": "The lattice lengths are the unstrained crystal's, and the bare levels the strained film's.", "bare_work_function_eV": 4.62}, "fit": "8 cells of NbIr(100) on 3 of Ho₂O₂Se(01-11), with [01-1] along [10-1-1], in 85.3 Å² and 185 atoms; the film is strained by −0.4% and −2.8% in the plane and +1.5% along its normal", "values": {"electron_barrier_eV": 1.17, "hole_barrier_eV": 1.79, "work_of_separation_J_per_m2": 2.03, "shortest_distance_across_A": 2.08, "interface_dipole_eV": 1.14}, "standard_errors": {}, "definitions": {"electron_barrier_eV": "The substrate's conduction edge less the Fermi level.", "hole_barrier_eV": "The Fermi level less the substrate's valence edge.", "work_of_separation_J_per_m2": "The energy to part the interface into two relaxed slabs, with the film still strained.", "shortest_distance_across_A": "The shortest distance between an atom of the substrate and one of the film.", "interface_dipole_eV": "How far joining raises the film's levels against the substrate's, from where a common vacuum level puts them."}, "search": ["the learned potential PET-MAD, with D3's dispersion, relaxed 32 placings of 2 pairs of endings, and has a work of separation of 2.19 J/m² for this one", "Ho₂O₂Se ends, before relaxing and in one cell of its face, in O, Ho₂Se at 0.9 Å, O at 1.7 Å, O at 3.0 Å", "NbIr ends, before relaxing and in one cell of its face, in Ir, Nb at 1.4 Å, Ir at 2.9 Å", "NbIr's (100) is (110) on the fcc-like axes that are often used for it", "the potential has no spin, and was given Y in place of Ho"], "other_endings": ["in the same DFT with NbIr ending in Nb, Ir at 1.4 Å, Nb at 2.9 Å, which ranks 0.09 J/m² behind: electron barrier 0.55 eV, hole barrier 2.41 eV, dipole +1.11 eV and work of separation 1.91 J/m², with a bare work function of 3.97 eV for NbIr and Nb–O nearest across (its joined cell's furthest atom, of O, moved 0.36 Å)"], "bonding": "shortest distance across 2.08 Å (Ir–O, the film's atom first); contacts within 1.17 times their covalent radii and 0.7 Å of both atoms' shortest: Ir–O 4.7 per nm² at 2.08–2.29 Å, Ir–Se 4.7 per nm² at 2.49–2.59 Å, Ir–Ho 2.3 per nm² at 2.96 Å, Nb–Ho 4.7 per nm² at 3.77–3.86 Å", "structure": {"cell_A": [[5.684, 7.5, 0.0], [-5.684, 7.5, 0.0], [0.0, 0.0, 48.0]], "symbols": "O Ho Se Ho O O Ho Se Ho O O Ho Se Ho O O Ho Se Ho O O Ho Se Ho O O Ho Se Ho O O Ho Se Ho O O Ho Se Ho O O Ho Se Ho O O Ho Se Ho O O Ho Se Ho O O Ho Se Ho O O Ho Se Ho O O Ho Se Ho O O Ho Se Ho O O Ho Se Ho O O Ho Se Ho O O Ho Se Ho O O Ho Se Ho O O Ho Se Ho O O Ho Se Ho O Nb Ir Nb Ir Nb Ir Nb Ir Nb Ir Nb Ir Nb Ir Nb Ir Nb Ir Nb Ir Nb Ir Nb Ir Nb Ir Nb Ir Nb Ir Nb Ir Nb Ir Nb Ir Nb Ir Nb Ir Nb Ir Nb Ir Nb Ir Nb Ir Nb Ir Nb Ir Nb Ir Nb Ir Nb Ir Nb Ir Nb Ir Nb Ir Nb Ir Nb Ir Nb Ir Nb Ir Nb Ir Nb Ir Nb Ir Nb Ir", "substrate_atoms": 105, "positions_from_the_learned_potential_A": [[-0.0, 11.94, 7.03], [1.89, 10.95, 7.62], [0.0, 8.6, 7.5], [-0.0, 13.9, 7.99], [-3.79, 5.45, 8.73], [1.9, 10.41, 9.82], [0.0, 9.42, 10.56], [0.0, 14.69, 10.75], [1.9, 12.43, 10.89], [0.0, 11.44, 11.6], [-0.0, 8.97, 12.85], [1.89, 7.99, 13.58], [-3.79, 5.74, 13.71], [-0.0, 11.0, 13.83], [1.89, 10.02, 14.57], [1.89, 7.54, 15.8], [-3.79, 6.55, 16.54], [0.0, 11.81, 16.66], [1.89, 9.56, 16.78], [0.0, 8.58, 17.52], [-3.79, 6.1, 18.75], [0.0, 12.62, 19.49], [1.89, 10.37, 19.61], [-0.0, 8.13, 19.73], [0.0, 14.64, 20.47], [-0.0, 12.17, 21.73], [1.88, 11.18, 22.47], [-0.0, 8.93, 22.64], [-0.0, 14.2, 22.67], [-3.82, 5.75, 23.49], [1.85, 10.73, 24.68], [-0.0, 9.74, 25.52], [-1.9, 7.56, 25.61], [-3.78, 5.28, 25.69], [-0.01, 11.77, 26.45], [1.89, 4.44, 7.03], [-1.9, 10.95, 7.62], [-3.79, 8.6, 7.5], [1.89, 6.4, 7.99], [3.79, 5.45, 8.73], [-1.89, 10.41, 9.82], [-3.79, 9.42, 10.56], [1.9, 7.19, 10.75], [-1.89, 12.43, 10.89], [1.9, 3.94, 11.6], [-3.79, 8.97, 12.85], [-1.89, 7.99, 13.58], [3.79, 5.74, 13.71], [1.89, 3.5, 13.83], [-1.89, 10.02, 14.57], [-1.89, 7.54, 15.8], [3.79, 6.55, 16.54], [1.89, 4.31, 16.66], [-1.89, 9.56, 16.78], [-3.79, 8.58, 17.52], [3.79, 6.1, 18.75], [1.89, 5.12, 19.49], [-1.89, 10.37, 19.61], [-3.79, 8.13, 19.73], [1.89, 7.14, 20.47], [1.91, 4.66, 21.74], [-1.88, 11.18, 22.47], [-3.79, 8.92, 22.66], [1.89, 6.7, 22.68], [3.81, 5.75, 23.49], [-1.85, 10.73, 24.67], [-3.78, 9.79, 25.45], [-0.0, 0.07, 25.92], [3.77, 5.28, 25.69], [1.87, 4.37, 26.13], [-1.9, 4.44, 7.03], [-0.0, 3.45, 7.62], [3.79, 8.6, 7.5], [-1.9, 6.4, 7.99], [0.0, 5.45, 8.73], [0.0, 2.91, 9.82], [3.79, 9.42, 10.56], [-1.89, 7.19, 10.75], [0.0, 4.93, 10.89], [-1.89, 3.94, 11.6], [3.79, 8.97, 12.85], [0.0, 0.49, 13.58], [0.0, 5.74, 13.71], [-1.89, 3.5, 13.83], [0.0, 2.52, 14.57], [-0.0, 0.04, 15.8], [0.0, 6.55, 16.54], [-1.89, 4.31, 16.66], [-0.0, 2.06, 16.78], [3.79, 8.58, 17.52], [-0.0, 6.1, 18.75], [-1.89, 5.12, 19.49], [0.0, 2.87, 19.61], [3.79, 8.13, 19.73], [-1.89, 7.14, 20.47], [-1.92, 4.66, 21.74], [-0.0, 3.68, 22.46], [3.79, 8.92, 22.66], [-1.9, 6.7, 22.68], [0.0, 5.74, 23.42], [-0.0, 3.18, 24.64], [3.77, 9.79, 25.45], [1.9, 7.56, 25.61], [-0.0, 5.34, 25.64], [-1.87, 4.37, 26.12], [0.0, 13.33, 40.97], [4.26, 7.7, 39.69], [-0.0, 13.32, 38.18], [4.26, 7.7, 36.72], [-0.0, 13.32, 35.29], [4.26, 7.7, 33.84], [-0.01, 13.32, 32.37], [4.27, 7.74, 30.92], [-0.01, 13.33, 29.52], [4.33, 7.71, 28.12], [0.0, 2.08, 40.97], [-1.42, 3.95, 39.69], [-0.0, 2.07, 38.18], [-1.42, 3.95, 36.72], [-0.0, 2.07, 35.29], [-1.42, 3.95, 33.84], [0.0, 2.1, 32.36], [-1.42, 3.98, 30.91], [0.01, 2.17, 29.36], [-1.5, 4.06, 28.14], [-2.84, 9.58, 40.97], [1.42, 3.95, 39.69], [-2.84, 9.57, 38.18], [1.42, 3.95, 36.72], [-2.84, 9.57, 35.29], [1.42, 3.95, 33.84], [-2.86, 9.58, 32.38], [1.42, 3.98, 30.91], [-2.92, 9.56, 29.36], [1.5, 4.06, 28.14], [2.84, 5.83, 40.97], [1.42, 7.7, 39.69], [2.84, 5.82, 38.18], [1.42, 7.7, 36.72], [2.84, 5.82, 35.29], [1.42, 7.7, 33.84], [2.87, 5.82, 32.37], [1.44, 7.69, 30.92], [2.94, 5.85, 29.43], [1.49, 7.7, 28.08], [2.84, 9.58, 40.97], [1.42, 11.45, 39.69], [2.84, 9.57, 38.18], [1.42, 11.45, 36.72], [2.84, 9.57, 35.29], [1.42, 11.45, 33.84], [2.86, 9.58, 32.38], [1.43, 11.38, 30.95], [2.92, 9.58, 29.36], [1.31, 11.36, 28.23], [-2.84, 5.83, 40.97], [-4.26, 7.7, 39.69], [-2.84, 5.82, 38.18], [-4.26, 7.7, 36.72], [-2.84, 5.82, 35.29], [-4.26, 7.7, 33.84], [-2.88, 5.82, 32.38], [-4.27, 7.73, 30.92], [-2.94, 5.84, 29.42], [-4.33, 7.69, 28.12], [0.0, 5.83, 40.97], [-1.42, 7.7, 39.69], [-0.0, 5.82, 38.18], [-1.42, 7.7, 36.72], [-0.0, 5.82, 35.29], [-1.42, 7.7, 33.84], [0.0, 5.83, 32.38], [-1.44, 7.68, 30.92], [0.01, 5.89, 29.35], [-1.49, 7.67, 28.07], [0.0, 9.58, 40.97], [-1.42, 11.45, 39.69], [-0.0, 9.57, 38.18], [-1.42, 11.45, 36.72], [-0.0, 9.57, 35.29], [-1.42, 11.45, 33.84], [-0.01, 9.56, 32.41], [-1.43, 11.38, 30.95], [-0.01, 9.39, 29.41], [-1.31, 11.36, 28.23]], "relaxed_positions_A": [[-0.0, 11.94, 7.03], [1.89, 10.95, 7.62], [0.0, 8.6, 7.5], [-0.0, 13.9, 7.99], [-3.79, 5.45, 8.73], [1.9, 10.41, 9.82], [0.0, 9.42, 10.56], [0.0, 14.69, 10.75], [1.9, 12.43, 10.89], [0.0, 11.44, 11.6], [0.0, 8.97, 12.85], [1.89, 7.99, 13.58], [-3.79, 5.74, 13.71], [0.0, 11.0, 13.83], [1.89, 10.02, 14.57], [1.89, 7.54, 15.8], [-3.79, 6.55, 16.54], [0.0, 11.81, 16.66], [1.89, 9.56, 16.78], [0.0, 8.58, 17.52], [-3.79, 6.1, 18.75], [0.0, 12.62, 19.49], [1.89, 10.37, 19.61], [0.0, 8.13, 19.73], [0.0, 14.64, 20.47], [-0.0, 12.18, 21.69], [1.88, 11.19, 22.44], [-0.0, 8.93, 22.58], [-0.0, 14.2, 22.66], [-3.82, 5.75, 23.41], [1.85, 10.75, 24.61], [-0.0, 9.77, 25.43], [-1.91, 7.58, 25.5], [-3.78, 5.3, 25.62], [-0.0, 11.8, 26.31], [1.89, 4.44, 7.03], [-1.9, 10.95, 7.62], [-3.79, 8.6, 7.5], [1.89, 6.4, 7.99], [3.79, 5.45, 8.73], [-1.89, 10.41, 9.82], [-3.79, 9.42, 10.56], [1.9, 7.19, 10.75], [-1.89, 12.43, 10.89], [1.9, 3.94, 11.6], [-3.79, 8.97, 12.85], [-1.89, 7.99, 13.58], [3.79, 5.74, 13.71], [1.89, 3.5, 13.83], [-1.89, 10.02, 14.57], [-1.89, 7.54, 15.8], [3.79, 6.55, 16.54], [1.89, 4.31, 16.66], [-1.89, 9.56, 16.78], [-3.79, 8.58, 17.52], [3.79, 6.1, 18.75], [1.89, 5.12, 19.49], [-1.89, 10.37, 19.61], [-3.79, 8.13, 19.73], [1.89, 7.14, 20.47], [1.91, 4.66, 21.7], [-1.88, 11.19, 22.44], [-3.79, 8.93, 22.61], [1.9, 6.69, 22.66], [3.82, 5.75, 23.41], [-1.85, 10.75, 24.61], [-3.78, 9.83, 25.41], [0.0, 0.07, 25.82], [3.78, 5.3, 25.62], [1.87, 4.42, 25.97], [-1.9, 4.44, 7.03], [-0.0, 3.45, 7.62], [3.79, 8.6, 7.5], [-1.9, 6.4, 7.99], [0.0, 5.45, 8.73], [0.0, 2.91, 9.82], [3.79, 9.42, 10.56], [-1.89, 7.19, 10.75], [0.0, 4.93, 10.89], [-1.89, 3.94, 11.6], [3.79, 8.97, 12.85], [0.0, 0.49, 13.58], [0.0, 5.74, 13.71], [-1.89, 3.5, 13.83], [0.0, 2.52, 14.57], [0.0, 0.04, 15.8], [0.0, 6.55, 16.54], [-1.89, 4.31, 16.66], [0.0, 2.06, 16.78], [3.79, 8.58, 17.52], [0.0, 6.1, 18.75], [-1.89, 5.12, 19.49], [0.0, 2.87, 19.61], [3.79, 8.13, 19.73], [-1.89, 7.14, 20.47], [-1.91, 4.66, 21.7], [-0.0, 3.68, 22.44], [3.79, 8.93, 22.61], [-1.9, 6.69, 22.66], [-0.0, 5.73, 23.35], [-0.0, 3.2, 24.59], [3.78, 9.83, 25.41], [1.91, 7.58, 25.5], [-0.0, 5.38, 25.58], [-1.87, 4.42, 25.97], [0.0, 13.33, 40.87], [4.26, 7.7, 39.58], [-0.0, 13.33, 38.07], [4.26, 7.7, 36.62], [0.0, 13.33, 35.18], [4.26, 7.7, 33.73], [0.0, 13.31, 32.27], [4.26, 7.78, 30.82], [-0.0, 13.3, 29.46], [4.33, 7.67, 28.02], [0.0, 2.08, 40.87], [-1.42, 3.95, 39.58], [-0.0, 2.08, 38.07], [-1.42, 3.95, 36.62], [0.0, 2.08, 35.18], [-1.42, 3.95, 33.73], [0.0, 2.09, 32.28], [-1.42, 3.94, 30.82], [0.01, 2.23, 29.18], [-1.51, 4.16, 28.0], [-2.84, 9.58, 40.87], [1.42, 3.95, 39.58], [-2.84, 9.58, 38.07], [1.42, 3.95, 36.62], [-2.84, 9.58, 35.18], [1.42, 3.95, 33.73], [-2.9, 9.58, 32.31], [1.42, 3.95, 30.82], [-2.97, 9.58, 29.17], [1.51, 4.16, 28.0], [2.84, 5.83, 40.87], [1.42, 7.7, 39.58], [2.84, 5.83, 38.07], [1.42, 7.7, 36.62], [2.84, 5.83, 35.18], [1.42, 7.7, 33.73], [2.87, 5.82, 32.27], [1.44, 7.77, 30.83], [3.0, 5.83, 29.38], [1.5, 7.61, 27.95], [2.84, 9.58, 40.87], [1.42, 11.46, 39.58], [2.84, 9.58, 38.07], [1.42, 11.45, 36.62], [2.84, 9.58, 35.18], [1.42, 11.45, 33.73], [2.9, 9.58, 32.31], [1.44, 11.31, 30.84], [2.97, 9.58, 29.17], [1.31, 11.34, 28.13], [-2.84, 5.83, 40.87], [-4.26, 7.7, 39.58], [-2.84, 5.83, 38.07], [-4.26, 7.7, 36.62], [-2.84, 5.83, 35.18], [-4.26, 7.7, 33.73], [-2.87, 5.82, 32.27], [-4.26, 7.78, 30.82], [-3.0, 5.83, 29.38], [-4.33, 7.67, 28.02], [0.0, 5.83, 40.87], [-1.42, 7.7, 39.58], [-0.0, 5.83, 38.07], [-1.42, 7.7, 36.62], [0.0, 5.83, 35.18], [-1.42, 7.7, 33.73], [0.0, 5.84, 32.27], [-1.44, 7.77, 30.83], [0.0, 5.88, 29.32], [-1.5, 7.6, 27.95], [0.0, 9.58, 40.87], [-1.42, 11.46, 39.58], [-0.0, 9.58, 38.07], [-1.42, 11.45, 36.62], [0.0, 9.58, 35.18], [-1.42, 11.45, 33.73], [-0.0, 9.58, 32.33], [-1.44, 11.32, 30.84], [-0.01, 9.33, 29.19], [-1.31, 11.35, 28.13]], "largest_force_eV_per_A": 0.062}, "run_times": ["structure search with the learned potential PET-MAD and D3 (185 atoms): 214 s on 16 vCPUs (AMD EPYC).", "r²SCAN+rVV10 potentials and edges of a bulk crystal in our DFT code (5 atoms): 5 s on 16 vCPUs (AMD EPYC).", "HSE06 band edges of a bulk crystal in our DFT code (5 atoms): 34 s on 16 vCPUs (AMD EPYC).", "r²SCAN+rVV10 relaxation of a slab in our DFT code, 5 runs (80 to 185 atoms): 156 to 2,080 s each on 16 vCPUs (Intel Xeon).", "r²SCAN+rVV10 single point of a slab in our DFT code, 2 runs (185 atoms): 425 to 578 s each on 60 vCPUs (AMD EPYC, Intel Xeon).", "r²SCAN+rVV10 single point of a slab in our DFT code, 3 runs (80 to 105 atoms): 162 to 370 s each on 16 vCPUs (Intel Xeon)."]}